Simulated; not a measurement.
{"series": "Adsorption of NF3 on α-Al₂O₃(0001)", "what_changes": "how the surface is ended", "about": "These values are gathered from the members' own records, and the series may have further members that aren't given here. A pair of members is compared in the methods that have both. The methods disagree on it if two put it in opposite orders, each by more than any stated margin, and it's otherwise too close to tell if one is within that margin. Signs are counted likewise. A percentage is null where the mean size is within the margin. Agreement between methods doesn't show that they're right.", "quantities": [{"quantity": "adsorption energy, in eV", "methods_and_checks": ["Plane-wave PAW DFT, with one adsorbate in a periodic slab's cell. A learned potential proposed the poses, r²SCAN+rVV10 relaxed the best, and the other functionals took its lowest structure, which they relaxed again on metals and left as it was elsewhere, so another form may be lower in them. Each value is for the lowest structure found in which the adsorbate stays whole, counted from the clean slab and the free adsorbate, and is negative for binding. A member that reacted in every start, or in effect in its lowest structure, is missing. Reactions weren't searched for and no barrier was calculated, so a member with no remark on a lower product may be only metastable too. Members can also differ in their cell, as each one's coverage shows, and unlike surfaces in their slab's thickness and in how fully they're ended."], "members": [{"member": "bare α-Al₂O₃(0001)", "note": "0.7 per nm²; N bonded to the surface's Al at 2.15 Å; the search also met a lower product of a reaction, at -6.69 eV in r²SCAN+rVV10; its class is unchecked against measurements", "r²SCAN+rVV10": -0.6, "rev-vdW-DF2": -0.46, "RPBE-D3": -0.34, "HSE06-D3": -0.56, "ωB97M-V": -0.57}, {"member": "fluorinated α-Al₂O₃(0001), with 15.3 bridging F per nm²", "note": "0.7 per nm²; no bond to the surface; its class is unchecked against measurements", "r²SCAN+rVV10": -0.19, "rev-vdW-DF2": -0.12, "RPBE-D3": -0.09, "HSE06-D3": -0.12, "ωB97M-V": -0.16}, {"member": "hydroxylated α-Al₂O₃(0001), with 15.3 bridging OH per nm²", "note": "0.7 per nm²; no bond to the surface; its class is unchecked against measurements", "r²SCAN+rVV10": -0.25, "rev-vdW-DF2": -0.19, "RPBE-D3": -0.17, "HSE06-D3": -0.18, "ωB97M-V": -0.24}], "agreement": {"margin": 0.05, "all methods": {"on_each_member's_sign": {"agree": 3, "disagree": 0}, "on_each_pair's_order": {"agree": 3, "disagree": 0}}, "rev-vdW-DF2 against r²SCAN+rVV10": {"on_each_member's_sign": {"agree": 3, "disagree": 0}, "on_each_pair's_order": {"agree": 3, "disagree": 0}, "mean_difference": 0.09, "mean_absolute_difference_as_percent_of_the_mean_size": 26.0, "mean_absolute_difference_in_changes_between_members_as_percent_of_their_mean_size": 19.5}, "RPBE-D3 against r²SCAN+rVV10": {"on_each_member's_sign": {"agree": 3, "disagree": 0}, "on_each_pair's_order": {"agree": 3, "disagree": 0}, "mean_difference": 0.147, "mean_absolute_difference_as_percent_of_the_mean_size": 42.3, "mean_absolute_difference_in_changes_between_members_as_percent_of_their_mean_size": 43.9}, "HSE06-D3 against r²SCAN+rVV10": {"on_each_member's_sign": {"agree": 3, "disagree": 0}, "on_each_pair's_order": {"agree": 3, "disagree": 0}, "mean_difference": 0.06, "mean_absolute_difference_as_percent_of_the_mean_size": 17.3, "mean_absolute_difference_in_changes_between_members_as_percent_of_their_mean_size": 7.3}, "ωB97M-V against r²SCAN+rVV10": {"on_each_member's_sign": {"agree": 3, "disagree": 0}, "on_each_pair's_order": {"agree": 3, "disagree": 0}, "mean_difference": 0.0233, "mean_absolute_difference_as_percent_of_the_mean_size": 6.7, "mean_absolute_difference_in_changes_between_members_as_percent_of_their_mean_size": 4.9}}}]}